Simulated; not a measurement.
{"formula": "YNi4Pt", "space_group": "Cmmm", "property": "orbital make-up of the electronic states", "method": {"name": "r²SCAN, with Löwdin's projections of the states", "program": "our DFT code", "known_error": "In our tests on 61 crystals, our DFT code and VASP agreed within 0.05 eV on a centre and 1 point on a share nine times in ten, but another choice of orbitals often changes a share by 10 to 60% of itself, and typically moves a centre by 0.1 eV, or by 0.3 for an early metal's d and 0.7 for a metal's p."}, "notes": ["Our DFT code projects the states on free atoms' orbitals, made orthogonal by Löwdin's method, and our own script averages over energy, so counts and shares are approximate.", "A shell's centre is the mean energy of the middle 80% of its filled states, over all its element's atoms, and its marks are the means around their 10% and 90% points. Its count includes its share of the bonds, so a formally empty shell has one too.", "Energies are from the Fermi level, and states are counted down to −12 eV, or −17 for Y 4d. A shell may have gaps between its marks, so its centre is a mean and needn't be a level. Weight in a distant band can pull a mark far out, and the centre too.", "Densities of states are of both spins, and are converged to about 5%, except beside narrow peaks and in dips. Those at the Fermi level are averaged over about 0.1 eV, so beside a steep edge they take in its tail.", "The rest of the states lies in shells that aren't named, such as most elements' outer s, or in no orbital, as between the atoms. Most metals' empty p shells aren't projected on, so their neighbours' counts and shares take in part of that weight.", "The d shell of Y is wide enough to take in part of the neighbours' states, so its weight in the filled states and at the Fermi level can be too high.", "These states are calculated without spin–orbit coupling, which would split Pt 5d.", "The remaining notes are on the crystal's structure and ground state.", "r²SCAN can give a metal moments that are too large, or that the real one lacks, and can choose the wrong order."], "values": {"filled_shells": {"Y 4d": {"electrons_per_atom": 2.2, "centre_eV": -3.0, "lower_mark_eV": -5.5, "upper_mark_eV": -0.8}, "Ni 3d": {"electrons_per_atom": 8.8, "centre_eV": -1.94, "lower_mark_eV": -3.9, "upper_mark_eV": -0.6}, "Pt 5d": {"electrons_per_atom": 9.0, "centre_eV": -3.78, "lower_mark_eV": -5.2, "upper_mark_eV": -1.2}}, "states_at_the_fermi_level_per_eV_per_atom": 0.7, "mean_states_per_eV_per_atom_in_ranges_from_the_fermi_level": {"−1.5 to 0 eV": 1.86, "−0.3 to 0 eV": 0.84, "0 to 0.3 eV": 0.68, "0 to 1.5 eV": 0.55}, "shares_at_the_fermi_level_percent": {"Ni 3d": 71, "Pt 5d": 8, "Y 4d": 6, "the rest": 15}, "states_at_the_fermi_level_per_eV_per_atom_of_its_element": {"Y 4d": 0.27, "Ni 3d": 0.75, "Pt 5d": 0.32}}, "structure": {"cell": {"a": 4.778, "b": 8.945, "c": 3.974}, "sites": [["Y", "2a", 0, 0, 0], ["Ni", "4f", 0.25, 0.25, 0.5], ["Ni", "4i", 0, 0.3172, 0], ["Pt", "2c", 0.5, 0, 0.5]], "relaxed_in": "r²SCAN", "starting_structure": "a guess, made by putting other elements into another crystal's structure, and relaxing or resizing it with learned potentials"}, "ground_state": {"method": "r²SCAN", "program": "our DFT code", "energy_above_hull_meV_per_atom": 0, "magnetic_order": "ferromagnetic"}, "notes_on_the_results": {"notes": ["Within 1.5 eV of the Fermi level the density of states, per eV and atom and averaged over about 0.1 eV, is highest (2.43) at −1.30 eV. Within 1.5 eV of the Fermi level it is lowest (0.40) at +0.85 eV."]}, "run_times": {"this_property": ["Our DFT code, r²SCAN single point with density of states (6 atoms, 9×9×9 k-mesh, 4,352-point k-mesh for the density of states, spin-polarised): 63 s on 16 vCPUs (AMD EPYC)."]}}